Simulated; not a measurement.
{"series": "Diffusion of Ga along grain boundaries of Cu (fcc)", "what_changes": "the boundary", "about": "These values are gathered from the members' own records, and the series may have further members that aren't given here. A pair of members is compared in the methods that have both. The methods disagree on it if two put it in opposite orders, each by more than any stated margin, and it's otherwise too close to tell if one is within that margin. Signs are counted likewise. A percentage is null where the mean size is within the margin. Agreement between methods doesn't show that they're right.", "quantities": [{"quantity": "activation energy in the easiest direction, in eV", "methods_and_checks": ["r²SCAN forms and saddles in the DFT code, from a learned potential's search, with the other methods as single points on those structures, scaled to their own lattices. They're at 0 K, with one defect in a small periodic cell. Each activation energy counts from the lowest state in its own cell, so a boundary that binds the mover can have a higher one than the crystal and still carry more. H, B, C, N and O were made to travel only as interstitials. This sort missed its lab check, of activation energies in metals. Differences between guests in one metal were off by 0.41 eV, or 148% of their measured size. Differences between metals' self-diffusion were off by 0.50 eV, or 54% of their measured size. Most guests' measurements are of the triple product, which includes segregation, and were compared with the route's top over the guest in the perfect crystal. The median of three of our higher-energy boundaries stood for a polycrystal. Each was taken in its easiest direction, though a real polycrystal needs the harder ones too."], "members": [{"member": "Σ3 (111)[1-10] symmetric tilt boundary", "r²SCAN": 1.85, "PBEsol": 1.95, "RPBE": 1.58}, {"member": "Σ11 (113)[1-10] symmetric tilt boundary", "r²SCAN": 1.27, "PBEsol": 1.36, "RPBE": 1.08}, {"member": "Σ5 (310)[001] symmetric tilt boundary", "r²SCAN": 0.78, "PBEsol": 0.77, "RPBE": 0.68}, {"member": "Σ5 (210)[001] symmetric tilt boundary", "r²SCAN": 0.84, "PBEsol": 0.81, "RPBE": 0.67}], "agreement": {"margin": 0.05, "all methods": {"on_each_member's_sign": {"agree": 4, "disagree": 0}, "on_each_pair's_order": {"agree": 5, "disagree": 0, "too_close_to_tell": 1}}, "PBEsol against r²SCAN": {"on_each_member's_sign": {"agree": 4, "disagree": 0}, "on_each_pair's_order": {"agree": 5, "disagree": 0, "too_close_to_tell": 1}, "mean_difference": 0.0375, "mean_absolute_difference_as_percent_of_the_mean_size": 4.9, "mean_absolute_difference_in_changes_between_members_as_percent_of_their_mean_size": 13.5}, "RPBE against r²SCAN": {"on_each_member's_sign": {"agree": 4, "disagree": 0}, "on_each_pair's_order": {"agree": 5, "disagree": 0, "too_close_to_tell": 1}, "mean_difference": -0.182, "mean_absolute_difference_as_percent_of_the_mean_size": 15.4, "mean_absolute_difference_in_changes_between_members_as_percent_of_their_mean_size": 14.6}}}, {"quantity": "segregation energy of the lowest state, in eV (negative where it's bound)", "methods_and_checks": ["r²SCAN forms and saddles in the DFT code, from a learned potential's search, with the other methods as single points on those structures, scaled to their own lattices. They're at 0 K, with one defect in a small periodic cell. Each activation energy counts from the lowest state in its own cell, so a boundary that binds the mover can have a higher one than the crystal and still carry more. H, B, C, N and O were made to travel only as interstitials. This sort missed its lab check, of activation energies in metals. Differences between guests in one metal were off by 0.41 eV, or 148% of their measured size. Differences between metals' self-diffusion were off by 0.50 eV, or 54% of their measured size. Most guests' measurements are of the triple product, which includes segregation, and were compared with the route's top over the guest in the perfect crystal. The median of three of our higher-energy boundaries stood for a polycrystal. Each was taken in its easiest direction, though a real polycrystal needs the harder ones too."], "members": [{"member": "Σ3 (111)[1-10] symmetric tilt boundary", "r²SCAN": 0.0, "PBEsol": 0.0, "RPBE": 0.0}, {"member": "Σ11 (113)[1-10] symmetric tilt boundary", "r²SCAN": -0.11, "PBEsol": -0.12, "RPBE": -0.08}, {"member": "Σ5 (310)[001] symmetric tilt boundary", "r²SCAN": -0.19, "PBEsol": -0.21, "RPBE": -0.17}, {"member": "Σ5 (210)[001] symmetric tilt boundary", "r²SCAN": -0.2, "PBEsol": -0.22, "RPBE": -0.16}], "agreement": {"margin": 0.05, "all methods": {"on_each_member's_sign": {"agree": 3, "disagree": 0, "too_close_to_tell": 1}, "on_each_pair's_order": {"agree": 5, "disagree": 0, "too_close_to_tell": 1}}, "PBEsol against r²SCAN": {"on_each_member's_sign": {"agree": 3, "disagree": 0, "too_close_to_tell": 1}, "on_each_pair's_order": {"agree": 5, "disagree": 0, "too_close_to_tell": 1}, "mean_difference": -0.0125, "mean_absolute_difference_as_percent_of_the_mean_size": 10.0, "mean_absolute_difference_in_changes_between_members_as_percent_of_their_mean_size": 10.3}, "RPBE against r²SCAN": {"on_each_member's_sign": {"agree": 3, "disagree": 0, "too_close_to_tell": 1}, "on_each_pair's_order": {"agree": 5, "disagree": 0, "too_close_to_tell": 1}, "mean_difference": 0.0225, "mean_absolute_difference_as_percent_of_the_mean_size": 18.0, "mean_absolute_difference_in_changes_between_members_as_percent_of_their_mean_size": 19.1}}}, {"quantity": "activation energy in the easiest direction less the perfect crystal's, in eV", "methods_and_checks": ["r²SCAN forms and saddles in the DFT code, from a learned potential's search, with the other methods as single points on those structures, scaled to their own lattices. They're at 0 K, with one defect in a small periodic cell. Each activation energy counts from the lowest state in its own cell, so a boundary that binds the mover can have a higher one than the crystal and still carry more. H, B, C, N and O were made to travel only as interstitials. This sort missed its lab check, of activation energies in metals. Differences between guests in one metal were off by 0.41 eV, or 148% of their measured size. Differences between metals' self-diffusion were off by 0.50 eV, or 54% of their measured size. Most guests' measurements are of the triple product, which includes segregation, and were compared with the route's top over the guest in the perfect crystal. The median of three of our higher-energy boundaries stood for a polycrystal. Each was taken in its easiest direction, though a real polycrystal needs the harder ones too."], "members": [{"member": "Σ3 (111)[1-10] symmetric tilt boundary", "r²SCAN": -0.02, "PBEsol": -0.02, "RPBE": -0.03}, {"member": "Σ11 (113)[1-10] symmetric tilt boundary", "r²SCAN": -0.6, "PBEsol": -0.61, "RPBE": -0.53}, {"member": "Σ5 (310)[001] symmetric tilt boundary", "r²SCAN": -1.09, "PBEsol": -1.2, "RPBE": -0.94}, {"member": "Σ5 (210)[001] symmetric tilt boundary", "r²SCAN": -1.04, "PBEsol": -1.16, "RPBE": -0.94}], "agreement": {"margin": 0.05, "all methods": {"on_each_member's_sign": {"agree": 3, "disagree": 0, "too_close_to_tell": 1}, "on_each_pair's_order": {"agree": 5, "disagree": 0, "too_close_to_tell": 1}}, "PBEsol against r²SCAN": {"on_each_member's_sign": {"agree": 3, "disagree": 0, "too_close_to_tell": 1}, "on_each_pair's_order": {"agree": 5, "disagree": 0, "too_close_to_tell": 1}, "mean_difference": -0.06, "mean_absolute_difference_as_percent_of_the_mean_size": 8.7, "mean_absolute_difference_in_changes_between_members_as_percent_of_their_mean_size": 12.6}, "RPBE against r²SCAN": {"on_each_member's_sign": {"agree": 3, "disagree": 0, "too_close_to_tell": 1}, "on_each_pair's_order": {"agree": 5, "disagree": 0, "too_close_to_tell": 1}, "mean_difference": 0.0775, "mean_absolute_difference_as_percent_of_the_mean_size": 12.0, "mean_absolute_difference_in_changes_between_members_as_percent_of_their_mean_size": 14.0}}}, {"quantity": "activation energy of that mover's dilute flux in the easiest direction less the perfect crystal's, in eV (with the segregation energy counted)", "methods_and_checks": ["r²SCAN forms and saddles in the DFT code, from a learned potential's search, with the other methods as single points on those structures, scaled to their own lattices. They're at 0 K, with one defect in a small periodic cell. Each activation energy counts from the lowest state in its own cell, so a boundary that binds the mover can have a higher one than the crystal and still carry more. H, B, C, N and O were made to travel only as interstitials. This sort missed its lab check, of activation energies in metals. Differences between guests in one metal were off by 0.41 eV, or 148% of their measured size. Differences between metals' self-diffusion were off by 0.50 eV, or 54% of their measured size. Most guests' measurements are of the triple product, which includes segregation, and were compared with the route's top over the guest in the perfect crystal. The median of three of our higher-energy boundaries stood for a polycrystal. Each was taken in its easiest direction, though a real polycrystal needs the harder ones too."], "members": [{"member": "Σ3 (111)[1-10] symmetric tilt boundary", "r²SCAN": -0.02, "PBEsol": -0.02, "RPBE": -0.02}, {"member": "Σ11 (113)[1-10] symmetric tilt boundary", "r²SCAN": -0.71, "PBEsol": -0.73, "RPBE": -0.61}, {"member": "Σ5 (310)[001] symmetric tilt boundary", "r²SCAN": -1.28, "PBEsol": -1.41, "RPBE": -1.11}, {"member": "Σ5 (210)[001] symmetric tilt boundary", "r²SCAN": -1.23, "PBEsol": -1.38, "RPBE": -1.11}], "agreement": {"margin": 0.05, "all methods": {"on_each_member's_sign": {"agree": 3, "disagree": 0, "too_close_to_tell": 1}, "on_each_pair's_order": {"agree": 5, "disagree": 0, "too_close_to_tell": 1}}, "PBEsol against r²SCAN": {"on_each_member's_sign": {"agree": 3, "disagree": 0, "too_close_to_tell": 1}, "on_each_pair's_order": {"agree": 5, "disagree": 0, "too_close_to_tell": 1}, "mean_difference": -0.075, "mean_absolute_difference_as_percent_of_the_mean_size": 9.3, "mean_absolute_difference_in_changes_between_members_as_percent_of_their_mean_size": 13.0}, "RPBE against r²SCAN": {"on_each_member's_sign": {"agree": 3, "disagree": 0, "too_close_to_tell": 1}, "on_each_pair's_order": {"agree": 5, "disagree": 0, "too_close_to_tell": 1}, "mean_difference": 0.0975, "mean_absolute_difference_as_percent_of_the_mean_size": 12.0, "mean_absolute_difference_in_changes_between_members_as_percent_of_their_mean_size": 12.3}}}]}